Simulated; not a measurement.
{"formula": "Ti10Si7", "space_group": "P-31m", "property": "Bader charges", "method": {"name": "r²SCAN, with Bader's analysis of the density", "program": "our DFT code", "known_error": "In our tests on over 100 crystals, our DFT code's and VASP's mean charges of an element differed by 0.01 e in the median, and by about 0.3 e at most, in perchlorates, where our DFT code's match a calculation with all the electrons."}, "notes": ["Sites are numbered by element in the order of the structure's list, and are given only where an element's atoms differ by 0.05 e or more.", "A Bader charge is not an oxidation state: in a salt it's usually smaller, and in an alloy it also counts how the atoms share the space.", "Our own script averages the atoms' charges, and gives any maximum of the density on a bond between two like atoms of a non-metal or metalloid to those atoms.", "Electrons between the atoms, as in an electride, count as an atom's unless the density has a maximum there."], "caution": "The crystal's structure or ground state is in some doubt; see the notes after the results.", "structure": {"cell": {"a": 7.553, "c": 5.218}, "sites": [["Ti", "2c", "1/3", "2/3", 0], ["Ti", "2d", "1/3", "2/3", 0.5], ["Ti", "6k", 0.2656, 0, 0.2624], ["Si", "1a", 0, 0, 0], ["Si", "6k", 0.3902, 0, 0.7559]], "relaxed_in": "r²SCAN", "starting_structure": "a guess, made by putting other elements into a known structure and scaling its cell"}, "values": {"mean_charges_e": {"Ti": 1.19, "Si": -1.7}, "charges_of_unlike_sites_e": {"Ti1": 1.11, "Ti2": 1.12, "Ti3": 1.23, "Si1": -1.47, "Si2": -1.73}, "mean_basin_volumes_Å3": {"Ti": 10.9, "Si": 21.3}}, "ground_state": {"method": "r²SCAN", "program": "our DFT code", "energy_above_hull_meV_per_atom": 34, "magnetic_order": "antiferromagnetic"}, "notes_on_the_results": {"notes": ["The remaining notes are on the crystal's structure and ground state.", "Only some starts reach its moments, and DFT often gives such a metal moments that the real one lacks, so this one's may not be real."]}, "run_times": {"this_property": ["Our DFT code, r²SCAN single point with Bader charges (34 atoms, 245 k-points, spin-polarised): 62 s on 16 vCPUs (AMD EPYC)."]}}